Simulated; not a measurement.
{"reaction": "WO2Cl2 + NH3 → WO(NH2)(OH)Cl2", "what": "Addition in the gas: the H–NH2 bond of NH3 adds across W=O, with NH2 going to W.", "about": "One reaction of two uncharged molecules in the gas. The first is a precursor for atomic layer or chemical vapour deposition, a fragment of one or the product of its earlier exchanges, and the other a co-reactant, etchant, by-product or radical that it may meet. Such reactions run where doses overlap, and are only analogues of those on a surface. The reaction was listed by rule, so the same pair may react faster in another way, and its molecules may never have been made. Each is taken as a monomer, though some, such as BH3 and many of Al's, dimerise. Formulas show which atoms are joined, and no multiple bonds.", "method": {"program": "PySCF 2.15.1, in Gaussian basis sets with density fitting. Elements beyond Kr have scalar-relativistic core potentials, and lighter ones no relativity.", "search": "The learned potential OrbMol-v2 searched each molecule's shapes, conformers and spins. It sought the path from random guesses with the bonds half made, and by drawing the free molecules together, and followed each saddle down on both sides. Isomers of one complex are taken to interconvert freely.", "structures": "The lowest few forms of each molecule and the lowest path's saddles were relaxed in ωB97X-D3(BJ), in def2-TZVP with def2-SVP on C and H. So were that path's intermediates, and the reactants' complex and the deepest one where the potential binds them by over 34 kJ/mol, in one whole spin. That functional also gave the harmonic vibrations (by finite differences), the dipoles, the Mayer bond orders and the Hirshfeld charges, whose free atoms are spherical, spin-restricted Hartree–Fock ones.", "energies": "Single points on those structures in def2-TZVPD, with no counterpoise correction. ωB97M-V is the main method, and each molecule has the spin that is lowest in it. Open shells are unrestricted, and so is a singlet saddle, pair's complex or molecule with a partly filled d shell, where ωB97X-D3(BJ) finds that lower. Those states were tested for stability only in that functional, from which the others start. The d⁰ molecules of Cr, Ru and Os were tested too, unless a doubt says otherwise, but are taken as open shells only where all four functionals prefer that by 8 kJ/mol or more, since exact exchange favours it. Other singlet molecules are restricted and untested. r²SCAN has no exact exchange, and usually puts barriers too low. Spin–orbit coupling is left out, but for the levels of free O, OH and halogen atoms, which are from separate first-order PBE0 runs in our DFT code.", "CCSD(T)": "On restricted Hartree–Fock orbitals with a frozen core, in def2-TZVPP, plus MP2's change on going to def2-QZVPP. It isn't extrapolated to a complete basis. Transition metals' outer s and p shells, and the d shells of Ga to Br and In to I, are correlated in these valence bases with no counterpoise correction, which overbinds their saddles and complexes (by up to 26 kJ/mol, or 39%, in a few tests in MP2).", "thermal_terms": "Ideal gases at 1 bar, of rigid rotors with unscaled harmonic vibrations, each in one conformer. The entropy of modes under about 100 cm⁻¹ is damped by Grimme's formula. All the methods share these terms.", "rates": "Transition-state theory from the free reactants over each saddle, with Eckart's tunnelling. That is in series with their meeting, as hard spheres 5 Å across, and with the products' parting, by detailed balance with such a meeting (or for a single product, with its falling apart at kT/h). They're forward rates, in the limit of high pressure, with any complex in a steady state. An error of 10 kJ/mol changes one eightfold at 300 °C. The shared entropies' error can be tenfold too, and isn't in the spread."}, "known_errors": ["Against measurements on small molecules, ωB97M-V missed three of our five marks. Its reaction enthalpies are off by 7 kJ/mol on average (8%) in 27 cases with no transition metal, which passed, and by 20 (24%) in 14 with one, which missed. Its 16 rates of abstraction are off threefold on average, which passed. Its 12 other rates are off twentyfold, and their changes between like cases by 106%, which missed. The worst are its only two of transition metals: Ti(NMe2)4 with NH3 is ten million times too slow, for no known reason, and Fe(CO)4 with H2, which changes spin, 20,000 times too fast. Its 20 activation energies are off by 7 kJ/mol (42%), which missed. In that order CCSD(T), which lacks that Ti case, is off by 6%, 16%, elevenfold, eightfold and 21%. Four more cases have no calculated rate. Nearly all the rates are of silanes and germanes, and none is of Mo, W, Ru, Rh or Ir, nor of an exchange between centres, a silylation, an addition to an oxo or a transfer of O.", "In 47 random cases with a rate, most of them small, a separate search from other random starts gave one over ten times higher in 1 (2%), by 300,000 times, and over ten times lower in 2.", "DFT refines only the potential's lowest saddle for a stage, unless that fails. "], "molecules": {"WO2Cl2": {"spin": "singlet", "charges_e": ["W +0.78"], "dipole_D": 1.84, "symmetry_number": 2}, "NH3": {"spin": "singlet", "reacting_bonds": ["H–N 1.01 Å, order 1.00"], "dipole_D": 1.7, "symmetry_number": 3}, "WO(NH2)(OH)Cl2": {"search": "This form is from a further search, which started from a like molecule's form. It's 6 kJ/mol under the first search's in ωB97M-V, from which the path was sought.", "spin": "singlet", "reacting_bonds": ["W–N 1.91 Å, order 1.32", "H–O 0.97 Å, order 0.93"], "charges_e": ["W +0.76"], "dipole_D": 2.39, "symmetry_number": 1}}, "the_parted_bond_in_the_product": "H–N 3.65 Å, order 0.00", "reaction_enthalpy_at_298_K_kJ_mol": {"ωB97M-V": -16.2, "PW6B95-D3(BJ)": -11.4, "PBE0-D3(BJ)": -15.1, "r²SCAN-D4": -12.8, "CCSD(T)": -7.7, "range": "8.5 kJ/mol, 67% of their mean size", "signs": "agree"}, "of_which_zero_point_kJ_mol": 8.8, "reaction_entropy_at_298_K_J_mol_K": -144.3, "ωB97M-V_reaction_free_energy_at_1_bar_kJ_mol": {"100 °C": 37.7, "200 °C": 52.0, "300 °C": 66.1, "400 °C": 79.9}, "paths": [{"whole_spin": "singlet", "tries": 192, "path": "The lowest found. A lower one may exist.", "stages": [{"saddle_between": "the reactants' complex and the product, by descents in DFT", "imaginary_mode_cm-1": "1349i", "enthalpy_over_the_free_reactants_at_298_K_kJ_mol": {"ωB97M-V": 68.3, "PW6B95-D3(BJ)": 70.0, "PBE0-D3(BJ)": 59.0, "r²SCAN-D4": 57.5, "CCSD(T)": 75.6, "range": "18.1 kJ/mol, 27% of their mean size", "signs": "agree"}, "of_which_zero_point_kJ_mol": -1.9, "entropy_at_298_K_J_mol_K": -149.9, "parting": ["H–N 1.41 Å, order 0.33"], "forming": ["W–N 2.16 Å, order 0.76", "H–O 1.14 Å, order 0.56"], "charge_on_the_first_reactants_atoms_e": -0.09, "structure_Å": "W 0.00 0.00 0.00; Cl -1.06 1.85 0.79; Cl -1.95 -0.89 -0.85; O 1.53 0.82 -0.53; O 0.39 -0.96 1.32; N 0.80 -0.99 -1.74; H 0.15 -1.27 -2.46; H 1.54 0.18 -1.47; H 1.37 -1.79 -1.50"}], "lowest_complexes_found": [{"what": "the reactants' complex", "enthalpy_over_the_free_reactants_at_298_K_kJ_mol": {"ωB97M-V": -81.7, "PW6B95-D3(BJ)": -77.0, "PBE0-D3(BJ)": -81.6, "r²SCAN-D4": -80.6, "range": "4.7 kJ/mol, 6% of their mean size", "signs": "agree"}, "entropy_at_298_K_J_mol_K": -144.5, "parting": ["H–N 1.02 Å, order 0.96"], "forming": ["W–N 2.27 Å, order 0.45", "H–O 2.80 Å, order 0.00"], "charge_on_the_first_reactants_atoms_e": -0.32}]}], "rates": {"°C": [100, 200, 300, 400], "log10_rate_constant_cm3_per_molecule_and_s": {"ωB97M-V": [-23.2, -21.3, -19.9, -18.9], "PW6B95-D3(BJ)": [-23.5, -21.5, -20.1, -19.1], "PBE0-D3(BJ)": [-21.9, -20.2, -19.1, -18.2], "r²SCAN-D4": [-21.7, -20.1, -18.9, -18.1], "CCSD(T)": [-24.2, -22.1, -20.6, -19.5], "range": [2.5, 2.0, 1.7, 1.4]}, "ωB97M-V_log10_chance_per_collision": [-14.0, -12.1, -10.8, -9.8], "ωB97M-V_limited_at_300_°C_by": "a saddle", "ωB97M-V_tunnelling_factor_at_the_highest_saddle": [4.0, 2.2, 1.7, 1.5]}, "doubts": ["A single product has to lose its energy in collisions, so at a reactor's low pressure the rate can be far lower, or the product may fall apart in another way."], "run_times": ["search over shapes, conformers and spins, with the learned potential OrbMol-v2, 3 runs (4 to 9 atoms): 12 to 49 s each on 4 vCPUs (AMD EPYC, Intel Xeon).", "ωB97X-D3(BJ) relaxations and vibrations, and single points in four functionals, in PySCF, 3 runs (5 to 9 atoms): 180 to 982 s each on 8 vCPUs (AMD EPYC, Intel Xeon).", "ωB97X-D3(BJ) relaxations and vibrations, and single points in four functionals, in PySCF (4 atoms): 16 s on 4 vCPUs (AMD EPYC).", "search for a reaction's path, with the learned potential OrbMol-v2, 2 runs (9 atoms): 229 to 275 s each on 16 vCPUs (AMD EPYC).", "ωB97X-D3(BJ) saddle search and vibrations, and single points in four functionals, in PySCF (9 atoms): 1,560 s on 8 vCPUs (AMD EPYC).", "ωB97X-D3(BJ) relaxation of a complex, its vibrations, and single points in four functionals, in PySCF (9 atoms): 627 s on 8 vCPUs (AMD EPYC).", "CCSD(T) in a triple-zeta basis, and MP2 in that and a quadruple-zeta one, in PySCF, 2 runs (9 atoms): 697 to 888 s each on 16 vCPUs (AMD EPYC).", "CCSD(T) in a triple-zeta basis, and MP2 in that and a quadruple-zeta one, in PySCF (5 atoms): 248 s on 8 vCPUs (AMD EPYC).", "CCSD(T) in a triple-zeta basis, and MP2 in that and a quadruple-zeta one, in PySCF (4 atoms): 8 s on 4 vCPUs (AMD EPYC)."]}